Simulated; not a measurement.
{"material": "Fd-3m YRh₂(111) on P6₃/mmc WS₂(0001)", "family": "metals on semiconductors and insulators", "design": {"substrate": "WS2", "film": "YRh2", "fit": 1}, "method": "One abrupt interface between two stoichiometric slabs in vacuum, at 0 K, with the film strained to the substrate. Indices are on the axes of each space group's standard setting. Each crystal was relaxed beforehand in r²SCAN+rVV10 in VASP. The learned potential PET-MAD ranked its faces and endings, and with D3 chose the arrangement, and but for magnetic metals and some other magnets set the film's thinning and inner displacements and each slab's far face, which DFT holds as they are. r²SCAN+rVV10 in our DFT code (PAW, 480 eV, dipole correction) relaxed up to 6 Å on each side of the interface, and the same atoms of each slab alone, for up to three pairs of endings. The values are those of the pair with the highest work of separation less the cost of its two cuts, which is the potential's less what the bare slabs gain in DFT. Band edges are those of the unstrained bulk crystals in HSE06, plus any spin–orbit shift from r²SCAN in VASP, lined up by the atoms' potentials in each slab's middle, and followed to the interface along any field there.", "check_against_measurements": {"summary": "The barriers were compared with published measurements on 249 pairs, whatever face was measured and with a pair's two barriers related by its measured gap, and were 0.45 eV off for electrons and 0.53 for holes (root mean square), with the largest misses on wide gaps. Their differences between two substrates under one metal beat predicting none, though for electrons only narrowly without the gaps of over 5 eV, but those between two metals on one substrate didn't: they were 0.44 eV off against 0.38, though 70% of those measured at 0.2 eV or more had the right sign. The works were compared with those of 62 pairs, mostly from liquid drops on ceramics or glass and then raised by 28% (the median by which the solid metals' calculated surface energies exceed their liquids' measured surface tensions), and were 0.76 J/m² too high on average, most of all on nitrides, SiC and diamond, and their differences were worse than predicting none (1.04 against 0.54 J/m²). The dipole is unchecked. Where two metals' barriers were calculated to differ by 0.65 eV or more, the measured difference was typically a third of that, so a ranking of metals is the calculation's, and may not hold in real contacts. The 25 electron barriers that were calculated at 0.6 eV or less, with 1.5 eV or more for holes, were 0.5 eV too low on average. About a fifth of the library was added after this comparison: most of its magnets, ordered alloys and semimetals, every crystal of over 24 atoms, and those with Pr, Nd or a noble gas. Eleven electron barriers with those metals, seven of them Cr's, were then 0.77 eV off, or 0.43 without Cr on BN, which was 2.2 eV too low. Three more were stopped unfinished.", "properties": {"electron barrier": {"bar": "missed, with an error in a change of substrate of 0.63 eV, against a bar of 0.40 and 1.31 for predicting no change", "least_change_taken_as_resolved": "0.65 eV"}, "hole barrier": {"bar": "missed, with an error in a change of substrate of 0.80 eV, against a bar of 0.40 and 1.71 for predicting no change", "least_change_taken_as_resolved": "0.8 eV"}}, "failed": {"a barrier's change between two metals on one substrate": "an error of 0.44 eV, against a bar of 0.40 and 0.38 for predicting no change", "work of separation": "an error in a change of 1.04 J/m², against a bar of 0.45 and 0.54 for predicting no change"}}, "known_limit": "Against measurements of liquid metals on crystals with a gap, this method's works of separation did worse than predicting no change. They are those of ideal, clean faces, and can be many times the measured ones, above all on diamond, SiC and nitrides.", "warnings": ["Nothing tests how far the two crystals would react in time, or whether this interface could be grown. Other faces, endings or oxygen contents can give very different values."], "substrate": {"formula": "WS2", "space_group": "P6_3/mmc", "lattice_lengths_A": [3.167, 3.167, 12.419], "face": "(0001)", "cells_in_the_ending": 1, "outer_planes_before_relaxing": "S, W at 1.6 Å", "on_the_relaxed_bare_face": "each element's outermost atom lies at a depth of 0.0 Å for S and 1.6 Å for W", "hse06_gap_eV": 1.5, "r2scan_rvv10_gap_without_spin_orbit_coupling_eV": 1.11, "spin_orbit_coupling_included": true, "bare_ionisation_energy_eV": 5.46, "bare_electron_affinity_eV": 3.95}, "film": {"formula": "YRh2", "space_group": "Fd-3m", "lattice_lengths_A": [7.482, 7.482, 7.482], "face": "(111)", "cells_in_the_ending": 1, "outer_planes_before_relaxing": "Rh, Y at 0.5 Å, Rh₃ at 2.2 Å", "on_the_relaxed_bare_face": "each element's outermost atom lies at a depth of 0.0 Å for Rh and 0.4 Å for Y", "note": "The lattice lengths are the unstrained crystal's, and the bare levels the strained film's.", "bare_work_function_eV": 3.34}, "fit": "1 cell of YRh₂(111) on 3 of WS₂(0001), with [1-10] along [1-100], in 26.1 Å² and 54 atoms; the film is strained by +3.7% and +3.7% in the plane and −2.9% along its normal", "values": {"electron_barrier_eV": 0.48, "hole_barrier_eV": 1.03, "work_of_separation_J_per_m2": 1.82, "shortest_distance_across_A": 2.34, "interface_dipole_eV": -1.09}, "standard_errors": {"work_of_separation_J_per_m2": 0.22, "electron_barrier_eV": 0.03, "hole_barrier_eV": 0.03, "interface_dipole_eV": 0.14, "shortest_distance_across_A": 0.03}, "definitions": {"electron_barrier_eV": "The substrate's conduction edge less the Fermi level.", "hole_barrier_eV": "The Fermi level less the substrate's valence edge.", "work_of_separation_J_per_m2": "The energy to part the interface into two relaxed slabs, with the film still strained.", "shortest_distance_across_A": "The shortest distance between an atom of the substrate and one of the film.", "interface_dipole_eV": "How far joining raises the film's levels against the substrate's, from where a common vacuum level puts them.", "standard_errors": "Rough allowances for tied endings, a field in a slab, charge in r²SCAN's bands or a semimetal's gap on the k-mesh. They aren't statistical, and leave out the method's own error."}, "search": ["the learned potential PET-MAD, with D3's dispersion, relaxed 30 placings of 3 pairs of endings, and has a work of separation of 2.05 J/m² for this one", "WS₂ ends, before relaxing and in one cell of its face, in S, W at 1.6 Å", "YRh₂ ends, before relaxing and in one cell of its face, in Rh, Y at 0.5 Å, Rh₃ at 2.2 Å"], "other_endings": ["in the same DFT with YRh₂ ending in Y, Rh at 0.5 Å, Y at 1.1 Å, Rh₃ at 2.7 Å, which ranks 0.36 J/m² behind: electron barrier 0.54 eV, hole barrier 0.96 eV, dipole −0.80 eV and work of separation 1.37 J/m², with a bare work function of 3.69 eV for YRh₂ and Rh–S nearest across (its joined cell's furthest atom, of Y, moved 0.41 Å)", "in the same DFT with YRh₂ ending in Y, Rh₃ at 1.6 Å, which ranks 0.79 J/m² behind: electron barrier 0.37 eV, hole barrier 1.13 eV, dipole −1.90 eV and work of separation 1.02 J/m², with a bare work function of 2.42 eV for YRh₂ and Y–S nearest across (its joined cell's furthest atom, of Y, moved 0.23 Å)", "another pair of endings ties with the first, in this ranking or in the potential's alone, so its values could have come first"], "bonding": "shortest distance across 2.34 Å (Rh–S, the film's atom first); contacts within 1.17 times their covalent radii and 0.7 Å of both atoms' shortest: Rh–S 11.5 per nm² at 2.34 Å, Y–S 11.5 per nm² at 2.77 Å, Rh–W 3.8 per nm² at 2.96 Å", "structure": {"cell_A": [[0.0, 5.486, 0.0], [-4.751, -2.743, 0.0], [0.0, 0.0, 50.4]], "symbols": "S W S S W S S W S S W S S W S S W S S W S S W S S W S S W S S W S S W S Y Rh Rh Rh Y Rh Y Rh Rh Rh Y Rh Y Rh Rh Rh Y Rh", "substrate_atoms": 36, "positions_from_the_learned_potential_A": [[-1.58, 0.91, 7.69], [-3.17, 1.83, 9.25], [-1.58, 0.91, 10.81], [-3.17, 1.83, 13.86], [-1.58, 0.91, 15.42], [-3.17, 1.83, 16.99], [-1.58, 0.91, 20.07], [-3.17, 1.83, 21.63], [-1.58, 0.91, 23.2], [-3.18, 1.83, 26.24], [-1.59, 0.92, 27.79], [-3.14, 1.88, 29.4], [-3.17, 3.66, 7.69], [-0.0, 1.83, 9.25], [-3.17, 3.66, 10.81], [-4.75, -0.91, 13.86], [-3.17, -1.83, 15.42], [-4.75, -0.91, 16.99], [-3.17, -1.83, 20.07], [-4.75, -0.91, 21.63], [-3.17, -1.83, 23.2], [-0.0, 1.85, 26.24], [-3.17, -1.82, 27.8], [-4.73, -0.95, 29.4], [-4.75, 0.91, 7.69], [-1.58, 4.57, 9.25], [-4.75, 0.91, 10.81], [-1.58, 4.57, 13.86], [-0.0, 3.66, 15.42], [-1.58, 4.57, 16.99], [-0.0, 3.66, 20.07], [-1.58, 4.57, 21.63], [-0.0, 3.66, 23.2], [-1.57, 4.57, 26.24], [-0.0, 3.66, 27.82], [-1.64, -0.91, 29.4], [-3.15, -1.81, 42.71], [-0.77, 5.01, 41.38], [-3.21, 0.93, 41.38], [-0.76, 2.33, 41.38], [-3.17, -1.81, 39.64], [-1.59, 0.93, 39.37], [-0.01, 3.68, 38.82], [-2.38, 2.31, 37.21], [-0.01, 0.93, 37.2], [-2.38, -0.44, 37.2], [-0.0, 3.68, 35.55], [-3.17, -1.81, 35.11], [-1.59, 0.93, 34.66], [-3.94, -0.42, 33.04], [-1.58, 3.63, 33.04], [-4.0, 2.3, 33.04], [-1.59, 0.92, 31.48], [-0.01, 3.66, 30.85]], "relaxed_positions_A": [[-1.58, 0.91, 7.69], [-3.17, 1.83, 9.25], [-1.58, 0.91, 10.81], [-3.17, 1.83, 13.86], [-1.58, 0.91, 15.42], [-3.17, 1.83, 16.99], [-1.58, 0.91, 20.07], [-3.17, 1.83, 21.63], [-1.58, 0.91, 23.2], [-3.19, 1.82, 26.27], [-1.59, 0.92, 27.82], [-3.14, 1.88, 29.43], [-3.17, 3.66, 7.69], [-0.0, 1.83, 9.25], [-3.17, 3.66, 10.81], [-4.75, -0.91, 13.86], [-3.17, -1.83, 15.42], [-4.75, -0.91, 16.99], [-3.17, -1.83, 20.07], [-4.75, -0.91, 21.63], [-3.17, -1.83, 23.2], [-0.01, 1.86, 26.27], [-3.17, -1.83, 27.81], [-4.72, -0.96, 29.43], [-4.75, 0.91, 7.69], [-1.58, 4.57, 9.25], [-4.75, 0.91, 10.81], [-1.58, 4.57, 13.86], [0.0, 3.66, 15.42], [-1.58, 4.57, 16.99], [0.0, 3.66, 20.07], [-1.58, 4.57, 21.63], [0.0, 3.66, 23.2], [-1.56, 4.57, 26.27], [-0.0, 3.66, 27.86], [-1.65, -0.91, 29.43], [-3.14, -1.82, 42.73], [-0.76, 5.01, 41.4], [-3.21, 0.92, 41.4], [-0.76, 2.33, 41.4], [-3.17, -1.81, 39.65], [-1.58, 0.93, 39.38], [-0.0, 3.67, 38.83], [-2.37, 2.3, 37.22], [-0.0, 0.93, 37.22], [-2.38, -0.44, 37.22], [-0.0, 3.67, 35.53], [-3.17, -1.82, 35.14], [-1.58, 0.93, 34.67], [-3.94, -0.46, 33.05], [-1.61, 3.65, 33.05], [-3.96, 2.31, 33.05], [-1.59, 0.92, 31.51], [-0.0, 3.66, 30.82]], "largest_force_eV_per_A": 0.056}, "run_times": ["structure search with the learned potential PET-MAD and D3 (54 atoms): 137 s on 16 vCPUs (Intel Xeon).", "r²SCAN+rVV10 potentials and edges of a bulk crystal in our DFT code (6 atoms): 7 s on 16 vCPUs (AMD EPYC).", "HSE06 band edges of a bulk crystal in our DFT code (6 atoms): 10 s on 16 vCPUs (AMD EPYC).", "r²SCAN+rVV10 relaxation of a slab in our DFT code, 7 runs (18 to 54 atoms): 43 to 160 s each on 16 vCPUs (Intel Xeon).", "r²SCAN+rVV10 single point of a slab in our DFT code, 7 runs (18 to 54 atoms): 16 to 304 s each on 16 vCPUs (AMD EPYC, Intel Xeon)."]}